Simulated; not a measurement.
{"film": "amorphous In–Zn oxide (In:Zn = 1:5)", "defect": "one added Cl", "series": "Added Cl atoms in amorphous In–Zn oxide (In:Zn = 1:5), from site to site", "method": "Plane-wave PAW DFT in our DFT code, at the one k-point (¼, ¼, ¼) and at the film's own fixed lattice. r²SCAN found the structures, with the middle of a smooth cutoff at 330 eV in the searches and then at 540 eV. HSE06, DD-PBE0 and HISS are single points at those structures, at 510 eV. DD-PBE0 has 1/ε∞ = 0.253 of exact exchange, by the film's calculated ε∞, and HISS is a double range-separated hybrid. An even number of electrons was relaxed without spin, and then tested for a lower magnetic state in r²SCAN, but not in the hybrids. \"HSE06, relaxed\" is no single point, but has each structure converged again in HSE06. At each charge DFT relaxed starting structures about the site. Where a first round of those gave a form of the wanted sort, with an even number of electrons, a learned potential proposed more. The lowest form of that sort was taken, which needn't be the lowest in the cell. Where hops were searched, it then settled, step by step, into any lower minimum that it reaches with its charge kept, either over less than 0.2 eV or, if that minimum is no hop away, by a way no higher than its lowest hop. The film wasn't annealed about it. Only the ion Cl⁻ was searched, between the film's atoms or in the place of an O that it pushes out. The first starts lay within about 3.5 Å of the chosen O, and were followed wherever they relaxed to. A hop moves the defect by over 1.5 Å, or changes which anions are bonded to each other. It keeps its charge all the way, and in r²SCAN has a barrier back of at least 0.15 eV. Ways on which the charge leaves for a band weren't aimed at, and don't count. A move of under 2.5 Å counts only if the ion both loses a metal and gains one. Changing places with an O was hardly searched. A hop may only cross the void that it's in, and leaving that can take several times as much, so the lowest doesn't show how mobile it is. A hop's barrier is r²SCAN's highest saddle over the start, with no zero-point energy or correction for images. Where it has several, those within 0.1 eV of that one were tested too, and some lower ones, as where its prefactor is large. Its rate adds the waiting time over any of them that lengthens the wait by a quarter or more in some method. An untested one may still be the slowest. A rate is along that one way, and counts no time in any minimum but the start. A hop's end may fall further. A single hop may be undone, so these aren't the activation energies of diffusion. Climbing-image nudged elastic bands (NEBs) ran towards the likeliest neighbouring minima. A saddle was sought at each hump, and any that converged was relaxed down both sides, until saddles, or NEBs with no hump, joined the two ends, or a few rounds had run. The lowest hops found are given, with each sort of end in turn. Rates are from harmonic transition-state theory with quantum modes and no thermal expansion, times Skodje and Truhlar's tunnelling factor for a parabolic barrier. A prefactor is one saddle's rate divided by exp(−barrier/kT), so it includes the zero-point energy, which the barrier leaves out. Every method's rate has r²SCAN's prefactor, in which any other mode within 15 cm⁻¹ of zero counts as 15. The modes are the whole cell's, at the lower cutoff. Structures and charges are r²SCAN's. A way that was still unjoined after a few rounds of NEBs was dropped, unless those put it under every joined hop, in which case more were run. In, Ga and Zn count as bonded to O, F or N within 2.65, 2.35 and 2.5 Å, and to Cl within 0.35 more. Two anions are bonded within 2.1 Å, or 2.3 with Cl. A metal's count of O leaves out an added O₂. Its bond to O is broken or made if it passes that length by 0.15 Å on both sides.", "film's_making": "The film is modelled by 6 cubic, periodic and stoichiometric cells of 150 atoms, with no surface and no hydrogen of their own. A learned potential cooled each from a melt, at 30 K/ps from 1,900 to 700 K, at no pressure. Most compositions were cooled more slowly, but those like this one then tend to crystallise. 2 more of this film's cells were dropped for beginning to crystallise. r²SCAN relaxed the cells to zero pressure, though a cube keeps a shear stress of about 1 GPa, and aged them: it put a vacancy (neutral, and +2) or a proton at each O, or a hydride beside each metal atom, relaxed, undid that and relaxed again, and kept any form that was over 0.04 eV lower with no O–O or metal–metal bond. A wider search can still find lower ones. A sputtered or ALD film isn't made so, and its structure may differ.", "known_errors": "At 14 sites of seven such defects in two compositions, r²SCAN's search was repeated with about twice the starts and paths. Two, of F and Cl in an O's place, found lower starts and hadn't ended. Of the others' 14 lowest barriers, eight stayed within 0.05 eV, and six fell, by 3 to 23%, so a lower hop is often missed. Converged again in cells four times as large, in r²SCAN at the lower cutoff, 13 barriers moved by 0.06 eV (root mean square; 4% of their mean), and one of them by about 20%. Another, which moves 26 atoms, didn't converge there. At the same structures, 94 r²SCAN barriers, none of them O₂'s, differed in VASP by 0.05 eV (root mean square; 4% of their mean), and the oxide ion's by 9%. Against the RPA at the same structures, 131 barriers of F, Cl, N₂ and the oxide ion differed by 8% in r²SCAN, 4% in HSE06, 5% in DD-PBE0 and 14% in HISS (root mean squares, over their mean of 1.3 eV). These defects' prefactors weren't tested, and nor was the harmonic approximation.", "lab_check": "We know of no measured barrier or rate that is surely this defect's, so these values are unchecked.", "cell": {"atoms": "In12 Zn60 O78", "side_Å": 12.29, "film's_density_g/cm³": 5.92}, "site": "cell 4, site 113, an O that was chosen at random, apart from its cell's others", "charges": [{"charge": "−1", "start": {"it_is": "a chloride ion", "its_anions": [{"atom": "Cl", "its_metals_(and_how_many_O_each_has)": "Zn at 2.44 Å (4 O), Zn at 2.57 Å (3 O), Zn at 2.76 Å (4 O), In at 2.76 Å (5 O)", "Bader_charge_e": -0.69}]}, "search": "21 relaxations at neighbouring places, 28 NEBs and 23 saddles, some of which may be the same", "hops": [{"hop": "Cl moves to another place", "its_move_Å": 2.79, "its_metals": {"kept": "Zn2", "lost": "InZn", "gained": "none"}, "saddles_on_the_way": 1, "film's_change": {"furthest_move": "Cl by 2.79 Å", "move_over_0.5_Å": "1 Cl, 2 O and 3 Zn", "bonds_broken": "2 In–O and 2 Zn–O", "bonds_made": "3 Zn–O"}, "saddle": {"its_unstable_mode_moves_most": "Cl", "its_anions": [{"atom": "Cl", "its_metals_(and_how_many_O_each_has)": "Zn at 2.29 Å (3 O), Zn at 2.52 Å (3 O), Zn at 2.55 Å (4 O)", "Bader_charge_e": -0.7}], "atoms_within_3.5_Å_of_the_moving_Cl_xyz": "Cl 0.00 0.00 0.00; Zn 1.19 -1.53 -1.21; Zn -2.08 1.32 0.54; Zn 0.79 1.39 1.98; O -0.81 2.43 1.39; O -2.86 0.13 -0.65; O 2.42 -0.18 -1.69; O -0.52 -2.28 -2.01; O 0.26 -0.17 3.07; In -2.02 -0.81 -2.20; O 2.60 0.53 1.78; Zn 3.31 0.03 0.03; O 1.16 -3.21 -0.20", "imaginary_wavenumber_cm⁻¹": 54}, "end": {"it_is": "a chloride ion", "its_anions": [{"atom": "Cl", "its_metals_(and_how_many_O_each_has)": "Zn at 2.33 Å (3 O), Zn at 2.71 Å (3 O)", "Bader_charge_e": -0.7}]}, "end_over_the_start_eV": {"r²SCAN": 0.47, "HSE06": 0.43, "DD-PBE0": 0.42, "HISS": 0.26, "HSE06, relaxed": 0.43}, "barrier_eV": {"r²SCAN": 0.87, "HSE06": 0.84, "DD-PBE0": 0.83, "HISS": 0.67, "HSE06, relaxed": 0.83}, "barrier's_range_across_methods": {"eV": 0.19, "percent_of_their_mean": 24}, "zero-point_change_eV": 0.08, "rates": {"100 °C": {"prefactor_THz": 0.55, "log10_of_the_rate_per_second": {"r²SCAN": 0.1, "HSE06": 0.4, "DD-PBE0": 0.5, "HISS": 2.7, "HSE06, relaxed": 0.5}, "range_in_decades": 2.6}, "250 °C": {"prefactor_THz": 0.83, "log10_of_the_rate_per_second": {"r²SCAN": 3.6, "HSE06": 3.9, "DD-PBE0": 3.9, "HISS": 5.4, "HSE06, relaxed": 3.9}, "range_in_decades": 1.9}, "400 °C": {"prefactor_THz": 0.99, "log10_of_the_rate_per_second": {"r²SCAN": 5.5, "HSE06": 5.7, "DD-PBE0": 5.8, "HISS": 7.0, "HSE06, relaxed": 5.8}, "range_in_decades": 1.4}}}, {"hop": "Cl moves to another place", "its_move_Å": 1.79, "its_metals": {"kept": "Zn", "lost": "InZn2", "gained": "Zn"}, "saddles_on_the_way": 2, "film's_change": {"furthest_move": "Zn by 2.31 Å", "move_over_0.5_Å": "7 Zn, 1 Cl, 10 O and 1 In", "bonds_broken": "2 In–O and 7 Zn–O", "bonds_made": "12 Zn–O"}, "saddle": {"its_unstable_mode_moves_most": "Zn", "its_anions": [{"atom": "Cl", "its_metals_(and_how_many_O_each_has)": "Zn at 2.27 Å (2 O), Zn at 2.42 Å (4 O), In at 2.76 Å (5 O)", "Bader_charge_e": -0.64}], "moving_O's_metals": "Zn at 1.96 Å (4 O), Zn at 1.98 Å (5 O), Zn at 2.00 Å (4 O)", "atoms_within_3.5_Å_of_the_moving_O_xyz": "O 0.00 0.00 0.00; Zn 1.60 -1.07 0.38; Zn 0.16 1.86 0.66; Zn -1.96 -0.30 0.23; Zn -0.86 -2.23 -1.21; Zn 0.54 -0.52 -2.65; O 1.14 -2.12 -1.51; Zn -0.87 -1.62 2.31; O -2.57 0.93 -1.13; O 2.23 1.77 0.87; O -2.06 -0.19 2.20; Zn -1.20 2.09 -1.98; O 0.26 3.07 -0.99; O -2.32 -2.28 0.06; O 0.10 1.65 2.89; Cl 0.50 -3.07 1.21; O -1.26 -1.26 -2.88; O 2.20 -0.91 2.43; Zn 1.90 0.99 2.72; O 0.24 1.36 -3.19", "imaginary_wavenumber_cm⁻¹": 70}, "end": {"it_is": "a chloride ion", "its_anions": [{"atom": "Cl", "its_metals_(and_how_many_O_each_has)": "Zn at 2.20 Å (3 O), Zn at 2.41 Å (5 O)", "Bader_charge_e": -0.65}]}, "end_over_the_start_eV": {"r²SCAN": 0.92, "HSE06": 0.95, "DD-PBE0": 0.96, "HISS": 1.05, "HSE06, relaxed": 0.94}, "barrier_eV": {"r²SCAN": 1.12, "HSE06": 1.15, "DD-PBE0": 1.15, "HISS": 1.22, "HSE06, relaxed": 1.13}, "barrier's_range_across_methods": {"eV": 0.1, "percent_of_their_mean": 8}, "zero-point_change_eV": -0.03, "other_saddles_that_slow_it": [{"over_r²SCAN's_highest_eV": {"r²SCAN": -0.02, "HSE06": -0.01, "DD-PBE0": -0.01, "HISS": 0.04}, "imaginary_wavenumber_cm⁻¹": 40, "zero-point_change_eV": -0.04, "prefactor_THz": {"100 °C": 36.0, "250 °C": 32.0, "400 °C": 31.0}}], "rates": {"100 °C": {"prefactor_THz": 170.0, "log10_of_the_rate_per_second": {"r²SCAN": -1.4, "HSE06": -1.9, "DD-PBE0": -2.0, "HISS": -3.4, "HSE06, relaxed": -1.7}, "range_in_decades": 2.0}, "250 °C": {"prefactor_THz": 170.0, "log10_of_the_rate_per_second": {"r²SCAN": 2.8, "HSE06": 2.5, "DD-PBE0": 2.4, "HISS": 1.4, "HSE06, relaxed": 2.6}, "range_in_decades": 1.4}, "400 °C": {"prefactor_THz": 170.0, "log10_of_the_rate_per_second": {"r²SCAN": 5.2, "HSE06": 4.9, "DD-PBE0": 4.9, "HISS": 4.0, "HSE06, relaxed": 5.0}, "range_in_decades": 1.1}}, "notes": ["Its rates count the other saddle given too, while the barrier and the prefactor beside them are those of r²SCAN's highest alone. A height over it is from single points at both saddles, as the search left them, with spin tested only at a narrow gap. Relaxed HSE06 takes HSE06's.", "Much of the cell rearranges on the way, so its barrier and prefactor may depend strongly on the cell's size."]}], "barriers_of_the_other_hops_that_were_found,_in_r²SCAN_at_the_lower_cutoff_eV": [1.57, 2.03, 2.4, 2.52]}], "note_on_the_runs": "A run of rough relaxations has up to four, with the time of all and the steps of the longest.", "run_times": ["rough r²SCAN relaxations of a search, in our DFT code, 6 runs (151 atoms): 146 to 926 s each on 4 vCPUs (AMD EPYC, Intel Xeon).", "rough r²SCAN bands, with their saddles and descents, in our DFT code, 28 runs (151 atoms): 135 to 4,542 s each on 4 vCPUs (AMD EPYC, AMD EPYC 9755, Intel Xeon).", "r²SCAN saddle search and single point, in our DFT code, 2 runs (151 atoms): 199 to 633 s each on 8 vCPUs (AMD EPYC 9755, Intel Xeon).", "single points in HSE06, DD-PBE0, HISS, with the search for lower states, in our DFT code, 4 runs (151 atoms): 36 to 52 s each on one H100.", "HSE06 saddle search and single point, in our DFT code, 2 runs (151 atoms): 26 to 29 s each on one H100.", "r²SCAN relaxation and single point, in our DFT code, 2 runs (151 atoms): 464 to 571 s each on 8 vCPUs (Intel Xeon).", "HSE06 relaxation and single point, in our DFT code, 2 runs (151 atoms): 21 to 37 s each on one H100.", "the whole cell's rough r²SCAN force constants, by finite differences, in our DFT code, 4 runs (151 atoms): 148 to 162 s each on one H100.", "single points in r²SCAN, HSE06, DD-PBE0, HISS, with the search for lower states, in our DFT code, 2 runs (151 atoms): 37 to 72 s each on one H100."]}